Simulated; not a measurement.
{"formula": "K6SnI8", "space_group": "Fm-3m", "property": "effective masses", "method": {"name": "r²SCAN+rVV10 without spin–orbit coupling or phonons, as the bare bands' conductivity masses, averaged over each edge's carriers at 300 K", "program": "The DFT code and BoltzTraP2 26.3.1", "known_error": "We have no test on bands as narrow as its holes', whose masses depend strongly on the functional, and whose real carriers often hop as small polarons, while in our tests the electrons' masses of 12 semiconductors were 8% off HSE06's."}, "notes": ["The distance to the next band is the least at one k-point, among the states within 0.1 eV of the edge.", "Spin–orbit coupling on its heavy atoms can change the masses markedly.", "The remaining notes are on the crystal's structure and ground state.", "The gap of a halide in r²SCAN+rVV10 is typically 25 to 35% too narrow, by our tests.", "With spin–orbit coupling a gap in r²SCAN+rVV10 is usually too narrow, so it needn't be nearer the real one than the gap without."], "values": {"electron_mass_mₑ": 0.71, "electron_density_of_states_mass_mₑ": 1.8, "effective_density_of_conduction_states_at_300_K_per_cm3": 5.8e+19, "conduction_bottom_at": "L", "distance_to_the_next_conduction_band_eV": 0.37, "hole_mass_mₑ": 3.1, "hole_density_of_states_mass_mₑ": 7.7, "effective_density_of_valence_states_at_300_K_per_cm3": 5.4e+20, "valence_top_at": "X", "distance_to_the_next_valence_band_eV": 0.91}, "structure": {"cell": {"a": 13.922}, "sites": [["K", "24d", 0, 0.25, 0.25], ["Sn", "4a", 0, 0, 0], ["I", "8c", 0.25, 0.25, 0.25], ["I", "24e", 0.2308, 0, 0]], "relaxed_in": "r²SCAN+rVV10", "starting_structure": "a guess, made by putting other elements into another crystal's structure, and relaxing or resizing it with learned potentials"}, "ground_state": {"method": "r²SCAN+rVV10", "program": "dft", "energy_above_hull_meV_per_atom": 9, "magnetic_order": "none"}, "run_times": {"this_property": ["r²SCAN+rVV10 single point with band energies (15 atoms, 16 k-points, bands at 10 k-points): 18 s on 4 vCPUs (Intel Xeon).", "r²SCAN+rVV10 single point with band energies, 4 runs (15 atoms, 16 k-points): from 36 s (bands at 69 k-points) to 3.7 min (bands at 320 k-points) on 16 vCPUs (Intel Xeon), summing to 6.4 min.", "BoltzTraP2, band interpolation and Boltzmann transport (15 atoms, 4 bands, 190 irreducible k-points): 3 s on 4 vCPUs (Intel Xeon).", "Together these used 1.7 vCPU-hours."]}}